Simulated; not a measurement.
{"formula": "Sr2ScO3I", "space_group": "P4/nmm", "property": "orbital make-up of the electronic states", "method": {"name": "r²SCAN+rVV10, with Löwdin's projections of the states", "program": "our DFT code", "known_error": "In our tests on 61 crystals, our DFT code and VASP agreed within 0.05 eV on a centre and 1 point on a share nine times in ten, but another choice of orbitals often changes a share by 10 to 60% of itself, and typically moves a centre by 0.1 eV, or by 0.3 for an early metal's d and 0.7 for a metal's p."}, "notes": ["Our DFT code projects the states on free atoms' orbitals, made orthogonal by Löwdin's method, and our own script averages over energy, so counts and shares are approximate.", "A shell's centre is the mean energy of the middle 80% of its filled states, over all its element's atoms, and its marks are the means around their 10% and 90% points. Its count includes its share of the bonds, so a formally empty shell has one too.", "What a shell has below the lowest energy that is counted, as in the 2s bands of N, O and F, is left out, so its count can be short.", "Energies are from the valence-band top, and states are counted down to −12 eV. A shell may have gaps between its marks, so its centre is a mean and needn't be a level. Weight in a distant band can pull a mark far out, and the centre too.", "The shares of the highest filled and the lowest empty state are means over any states that are degenerate with them. Those within 0.3 eV can differ, since a flatter band nearby can outweigh that state.", "The rest of the states lies in shells that aren't named, such as most elements' outer s, or in no orbital, as between the atoms. At the lowest empty state it is so large that the named shells are a poor description. Most metals' empty p shells aren't projected on, so their neighbours' counts and shares take in part of that weight.", "The empty d shell of Sr is projected on for the shares, and not for the counts.", "The d shells of Sr and Sc are wide enough to take in part of the neighbours' states, so their weight in the filled states can be too high.", "These states are calculated without spin–orbit coupling, which would split I 5p.", "The remaining notes are on the crystal's structure and ground state.", "The gap in r²SCAN+rVV10 is typically 20 to 30% too narrow, by our tests.", "With spin–orbit coupling a gap in r²SCAN+rVV10 is usually too narrow, so it needn't be nearer the real one than the gap without."], "values": {"filled_shells": {"Sc 3d": {"electrons_per_atom": 1.3, "centre_eV": -2.26, "lower_mark_eV": -3.0, "upper_mark_eV": -1.4}, "O 2p": {"electrons_per_atom": 5.2, "centre_eV": -1.74, "lower_mark_eV": -2.9, "upper_mark_eV": -0.7}, "I 5p": {"electrons_per_atom": 5.6, "centre_eV": -1.19, "lower_mark_eV": -2.4, "upper_mark_eV": -0.3}}, "shares_within_0.3_eV_of_the_valence_band_top_percent": {"I 5p": 80, "O 2p": 14, "Sr 4d": 4, "the rest": 2}, "shares_within_0.3_eV_of_the_conduction_band_bottom_percent": {"Sc 3d": 39, "Sr 4d": 23, "O 2p": 2, "I 5p": 1, "the rest": 34}, "shares_of_the_highest_filled_state_percent": {"I 5p": 83, "O 2p": 13, "Sr 4d": 3, "the rest": 1}, "shares_of_the_lowest_empty_state_percent": {"Sr 4d": 18, "Sc 3d": 2, "O 2p": 2, "I 5p": 2, "the rest": 76}}, "structure": {"origin_choice": 2, "cell": {"a": 4.102, "c": 16.128}, "sites": [["Sr", "2c", 0.25, 0.25, 0.0837], ["Sr", "2c", 0.25, 0.25, 0.3006], ["Sc", "2c", 0.25, 0.25, 0.8141], ["O", "2c", 0.25, 0.25, 0.9358], ["O", "4f", 0.75, 0.25, 0.205], ["I", "2c", 0.25, 0.25, 0.5964]], "relaxed_in": "r²SCAN+rVV10", "starting_structure": "a guess, made by putting other elements into another crystal's structure, and relaxing or resizing it with learned potentials"}, "ground_state": {"method": "r²SCAN+rVV10", "program": "our DFT code", "energy_above_hull_meV_per_atom": 0, "magnetic_order": "none"}, "run_times": {"this_property": ["Our DFT code, r²SCAN+rVV10 single point with density of states, 2 runs (14 atoms, 108 k-points, 784-point k-mesh for the density of states): 20 to 25 s each on 16 vCPUs (Intel Xeon).", "Of these, the runs added for the analysis of the shells (methods run: r²SCAN+rVV10) used 5.3 vCPU-minutes.", "Of these, the runs added for the analysis of the band edges (methods run: r²SCAN+rVV10) used 6.7 vCPU-minutes.", "A calculation may also rest on runs that weren't added for it."]}}